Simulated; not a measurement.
{"material": "Pm-3m PrMg(110) on C2/c SrAl₄O₇(110)", "family": "metals on semiconductors and insulators", "design": {"substrate": "SrAl4O7", "film": "PrMg", "fit": 1}, "method": "One abrupt interface between two stoichiometric slabs in vacuum, at 0 K, with the film strained to the substrate. Indices are on the axes of each space group's standard setting. Each crystal was relaxed beforehand in r²SCAN+rVV10 in VASP. The learned potential PET-MAD ranked its faces and endings, and with D3 chose the arrangement, and but for magnetic metals and some other magnets set the film's thinning and inner displacements and each slab's far face, which DFT holds as they are. r²SCAN+rVV10 in our DFT code (PAW, 480 eV, dipole correction) relaxed up to 6 Å on each side of the interface, and the same atoms of each slab alone, for up to three pairs of endings. The values are those of the pair with the highest work of separation less the cost of its two cuts, which is the potential's less what the bare slabs gain in DFT. Band edges are those of the unstrained bulk crystals in HSE06, plus any spin–orbit shift from r²SCAN in VASP, lined up by the atoms' potentials in each slab's middle, and followed to the interface along any field there.", "check_against_measurements": {"summary": "The barriers were compared with published measurements on 249 pairs, whatever face was measured and with a pair's two barriers related by its measured gap, and were 0.45 eV off for electrons and 0.53 for holes (root mean square), with the largest misses on wide gaps. Their differences between two substrates under one metal beat predicting none, though for electrons only narrowly without the gaps of over 5 eV, but those between two metals on one substrate didn't: they were 0.44 eV off against 0.38, though 70% of those measured at 0.2 eV or more had the right sign. The works were compared with those of 62 pairs, mostly from liquid drops on ceramics or glass and then raised by 28% (the median by which the solid metals' calculated surface energies exceed their liquids' measured surface tensions), and were 0.76 J/m² too high on average, most of all on nitrides, SiC and diamond, and their differences were worse than predicting none (1.04 against 0.54 J/m²). The dipole is unchecked. Where two metals' barriers were calculated to differ by 0.65 eV or more, the measured difference was typically a third of that, so a ranking of metals is the calculation's, and may not hold in real contacts. The 25 electron barriers that were calculated at 0.6 eV or less, with 1.5 eV or more for holes, were 0.5 eV too low on average. About a fifth of the library was added after this comparison: most of its magnets, ordered alloys and semimetals, every crystal of over 24 atoms, and those with Pr, Nd or a noble gas. Eleven electron barriers with those metals, seven of them Cr's, were then 0.77 eV off, or 0.43 without Cr on BN, which was 2.2 eV too low. Three more were stopped unfinished.", "properties": {"electron barrier": {"bar": "missed, with an error in a change of substrate of 0.63 eV, against a bar of 0.40 and 1.31 for predicting no change", "least_change_taken_as_resolved": "0.65 eV"}, "hole barrier": {"bar": "missed, with an error in a change of substrate of 0.80 eV, against a bar of 0.40 and 1.71 for predicting no change", "least_change_taken_as_resolved": "0.8 eV"}}, "failed": {"a barrier's change between two metals on one substrate": "an error of 0.44 eV, against a bar of 0.40 and 0.38 for predicting no change", "work of separation": "an error in a change of 1.04 J/m², against a bar of 0.45 and 0.54 for predicting no change"}}, "known_limit": "Against measurements of liquid metals on crystals with a gap, this method's works of separation did worse than predicting no change. They are those of ideal, clean faces, and can be many times the measured ones, above all on diamond, SiC and nitrides.", "warnings": ["The 4f electrons of Pr are held in the core, as for a trivalent atom, by pslibrary's PAW files with an added f projector that was set by agreement with VASP.", "Nothing tests how far the two crystals would react in time, or whether this interface could be grown. Other faces, endings or oxygen contents can give very different values."], "substrate": {"formula": "SrAl4O7", "space_group": "C2/c", "lattice_lengths_A": [13.008, 9.011, 5.534], "face": "(110)", "cells_in_the_ending": 1, "outer_planes_before_relaxing": "AlO, O₂ at 0.5 Å, Sr at 0.8 Å, AlO at 1.3 Å", "on_the_relaxed_bare_face": "each element's outermost atom lies at a depth of 0.0 Å for O, 0.5 Å for Al and 0.8 Å for Sr", "hse06_gap_eV": 5.59, "r2scan_rvv10_gap_without_spin_orbit_coupling_eV": 4.42, "spin_orbit_coupling_included": true, "bare_ionisation_energy_eV": 6.87, "bare_electron_affinity_eV": 1.28}, "film": {"formula": "PrMg", "space_group": "Pm-3m", "lattice_lengths_A": [3.909, 3.909, 3.909], "face": "(110)", "cells_in_the_ending": 1, "outer_planes_before_relaxing": "PrMg, PrMg at 2.8 Å", "on_the_relaxed_bare_face": "each element's outermost atom lies at a depth of 0.0 Å for Pr and 0.1 Å for Mg", "note": "The lattice lengths are the unstrained crystal's, and the bare levels the strained film's.", "bare_work_function_eV": 3.41}, "fit": "6 cells of PrMg(110) on 3 of SrAl₄O₇(110), with [001] along [1-10], in 127.9 Å² and 276 atoms; the film is strained by +1.3% and −2.6% in the plane and −0.3% along its normal", "values": {"electron_barrier_eV": 1.07, "hole_barrier_eV": 4.52, "work_of_separation_J_per_m2": 1.85, "shortest_distance_across_A": 2.29, "interface_dipole_eV": 1.06}, "standard_errors": {}, "definitions": {"electron_barrier_eV": "The substrate's conduction edge less the Fermi level.", "hole_barrier_eV": "The Fermi level less the substrate's valence edge.", "work_of_separation_J_per_m2": "The energy to part the interface into two relaxed slabs, with the film still strained.", "shortest_distance_across_A": "The shortest distance between an atom of the substrate and one of the film.", "interface_dipole_eV": "How far joining raises the film's levels against the substrate's, from where a common vacuum level puts them."}, "search": ["the learned potential PET-MAD, with D3's dispersion, relaxed 32 placings, and has a work of separation of 1.99 J/m² for this one", "SrAl₄O₇ ends, before relaxing and in one cell of its face, in AlO, O₂ at 0.5 Å, Sr at 0.8 Å, AlO at 1.3 Å", "PrMg ends, before relaxing and in one cell of its face, in PrMg, PrMg at 2.8 Å", "the potential has no spin, and was given La in place of Pr"], "other_endings": [], "bonding": "shortest distance across 2.29 Å (Pr–O, the film's atom first); contacts within 1.17 times their covalent radii and 0.7 Å of both atoms' shortest: Pr–O 7.8 per nm² at 2.29–2.96 Å, Mg–Al 2.3 per nm² at 2.75–3.05 Å, Pr–Al 0.8 per nm² at 3.25 Å, Mg–Sr 1.6 per nm² at 3.63–3.66 Å", "structure": {"cell_A": [[-1.801, 7.704, 0.0], [-16.602, 0.0, 0.0], [0.0, 0.0, 48.0]], "symbols": "O Al O O Sr O Al Al O O Al O O Al O O Al Al O Sr O O Al O O Al O O Sr O Al Al O O Al O O Al O O Al Al O Sr O O Al O O Al O O Sr O Al Al O O Al O O Al O O Al Al O Sr O O Al O O Al O O Sr O Al Al O O Al O O Al O O Al Al O Sr O O Al O O Al O O Sr O Al Al O O Al O O Al O O Al Al O Sr O O Al O O Al O O Sr O Al Al O O Al O O Al O O Al Al O Sr O O Al O O Al O O Sr O Al Al O O Al O O Al O O Al Al O Sr O O Al O O Al O O Sr O Al Al O O Al O O Al O O Al Al O Sr O O Al O O Al O O Sr O Al Al O O Al O O Al O O Al Al O Sr O O Al O Pr Mg Pr Mg Pr Mg Pr Mg Pr Mg Pr Mg Pr Mg Pr Mg Pr Mg Pr Mg Pr Mg Pr Mg Pr Mg Pr Mg Pr Mg Pr Mg Pr Mg Pr Mg Pr Mg Pr Mg Pr Mg Pr Mg Pr Mg Pr Mg Pr Mg Pr Mg Pr Mg Pr Mg Pr Mg Pr Mg", "substrate_atoms": 216, "positions_from_the_learned_potential_A": [[-8.05, 6.04, 6.86], [-12.15, 5.31, 7.31], [-8.66, 1.97, 7.38], [-10.88, 6.39, 7.51], [-10.61, 0.81, 7.63], [-6.56, 3.84, 8.19], [-9.27, 6.12, 8.13], [-8.21, 3.03, 8.61], [-9.34, 4.46, 8.87], [-8.64, 7.38, 9.14], [-10.88, 3.79, 9.54], [-10.54, 2.11, 9.81], [-7.76, 2.39, 10.19], [-7.4, 0.7, 10.42], [-11.42, 4.8, 10.81], [-8.98, 0.02, 10.97], [-10.17, 1.31, 11.31], [-10.88, 6.13, 11.77], [-6.22, 0.6, 11.78], [-7.75, 3.87, 12.25], [-9.3, 5.87, 12.48], [-9.62, 2.23, 12.66], [-8.11, 7.03, 13.04], [-12.07, 6.28, 13.05], [-11.74, 3.46, 14.22], [-10.16, 2.7, 14.23], [-8.65, 7.5, 14.62], [-8.97, 3.87, 14.79], [-10.52, 5.87, 15.03], [-10.25, 1.43, 15.49], [-7.39, 3.62, 15.5], [-6.31, 0.72, 15.97], [-7.49, 2.02, 16.31], [-6.85, 4.96, 16.45], [-9.08, 1.35, 16.84], [-10.52, 7.37, 17.11], [-7.75, 7.64, 17.48], [-7.4, 5.96, 17.74], [-9.62, 2.34, 18.14], [-8.98, 5.28, 18.27], [-10.16, 6.58, 18.62], [-9.08, 3.68, 19.08], [-11.75, 5.87, 19.09], [-5.95, 1.43, 19.56], [-7.5, 3.44, 19.79], [-9.62, 7.5, 19.97], [-11.84, 4.6, 20.35], [-10.27, 3.84, 20.36], [-9.93, 1.02, 21.53], [-8.36, 0.27, 21.54], [-6.85, 5.07, 21.92], [-7.17, 1.43, 22.1], [-8.72, 3.44, 22.34], [-10.25, 6.7, 22.81], [-11.13, 1.18, 22.8], [-11.84, 5.98, 23.27], [-7.46, 7.29, 23.62], [-10.63, 2.51, 23.78], [-9.04, 6.59, 24.11], [-8.75, 4.9, 24.42], [-11.48, 5.18, 24.79], [-11.12, 3.5, 25.08], [-9.55, 7.56, 25.43], [-7.18, 2.83, 25.59], [-8.36, 4.14, 25.94], [-7.27, 1.23, 26.35], [-9.93, 3.34, 26.41], [-11.39, 6.62, 26.79], [-11.28, 0.81, 27.15], [-7.82, 5.09, 27.28], [-10.09, 2.07, 27.74], [-8.51, 1.23, 27.6], [-2.52, 6.04, 6.86], [-6.61, 5.31, 7.31], [-3.12, 1.97, 7.38], [-5.34, 6.39, 7.51], [-5.08, 0.81, 7.63], [-1.03, 3.84, 8.19], [-3.74, 6.12, 8.13], [-2.67, 3.03, 8.61], [-3.8, 4.46, 8.87], [-3.11, 7.38, 9.14], [-5.35, 3.79, 9.54], [-5.01, 2.11, 9.81], [-2.23, 2.39, 10.19], [-1.86, 0.7, 10.42], [-5.89, 4.8, 10.81], [-3.45, 0.02, 10.97], [-4.63, 1.31, 11.31], [-5.34, 6.13, 11.77], [-0.69, 0.6, 11.78], [-2.22, 3.87, 12.25], [-3.77, 5.87, 12.48], [-4.09, 2.23, 12.66], [-2.58, 7.03, 13.04], [-6.54, 6.28, 13.05], [-6.2, 3.46, 14.22], [-4.63, 2.7, 14.23], [-3.12, 7.5, 14.62], [-3.43, 3.87, 14.79], [-4.99, 5.87, 15.03], [-4.72, 1.43, 15.49], [-1.86, 3.62, 15.5], [-0.78, 0.72, 15.97], [-1.95, 2.02, 16.31], [-1.32, 4.96, 16.45], [-3.54, 1.35, 16.84], [-4.99, 7.37, 17.11], [-2.22, 7.64, 17.48], [-1.86, 5.96, 17.74], [-4.08, 2.34, 18.14], [-3.45, 5.28, 18.27], [-4.63, 6.58, 18.62], [-3.54, 3.68, 19.08], [-6.22, 5.87, 19.09], [-0.42, 1.43, 19.56], [-1.97, 3.44, 19.79], [-4.09, 7.5, 19.97], [-6.31, 4.6, 20.35], [-4.74, 3.84, 20.36], [-4.4, 1.02, 21.53], [-2.83, 0.27, 21.54], [-1.32, 5.07, 21.92], [-1.63, 1.43, 22.1], [-3.18, 3.44, 22.34], [-4.7, 6.71, 22.81], [-5.59, 1.18, 22.8], [-6.28, 5.99, 23.25], [-1.92, 7.31, 23.66], [-5.05, 2.51, 23.77], [-3.52, 6.64, 24.14], [-3.21, 4.95, 24.43], [-5.97, 5.2, 24.78], [-5.59, 3.52, 25.04], [-4.06, 7.64, 25.44], [-1.66, 2.93, 25.66], [-2.87, 4.23, 25.98], [-1.78, 1.3, 26.38], [-4.44, 3.43, 26.4], [-6.05, 6.76, 26.78], [-5.77, 1.02, 27.25], [-2.45, 5.3, 27.27], [-4.59, 2.27, 27.78], [-3.04, 1.39, 27.6], [-13.59, 6.04, 6.86], [-17.68, 5.31, 7.31], [-14.19, 1.97, 7.38], [-16.41, 6.39, 7.51], [-16.15, 0.81, 7.63], [-12.1, 3.84, 8.19], [-14.8, 6.12, 8.13], [-13.74, 3.03, 8.61], [-14.87, 4.46, 8.87], [-14.18, 7.38, 9.14], [-16.41, 3.79, 9.54], [-16.08, 2.11, 9.81], [-13.3, 2.39, 10.19], [-12.93, 0.7, 10.42], [-16.96, 4.8, 10.81], [-14.52, 0.02, 10.97], [-15.7, 1.31, 11.31], [-16.41, 6.13, 11.77], [-11.75, 0.6, 11.78], [-13.29, 3.87, 12.25], [-14.84, 5.87, 12.48], [-15.15, 2.23, 12.66], [-13.65, 7.03, 13.04], [-17.61, 6.28, 13.05], [-17.27, 3.46, 14.22], [-15.7, 2.7, 14.23], [-14.19, 7.5, 14.62], [-14.5, 3.87, 14.79], [-16.05, 5.87, 15.03], [-15.79, 1.43, 15.49], [-12.93, 3.62, 15.5], [-11.84, 0.72, 15.97], [-13.02, 2.02, 16.31], [-12.39, 4.96, 16.45], [-14.61, 1.35, 16.84], [-16.05, 7.37, 17.11], [-13.29, 7.64, 17.48], [-12.93, 5.96, 17.74], [-15.15, 2.34, 18.14], [-14.52, 5.28, 18.27], [-15.7, 6.58, 18.62], [-14.61, 3.68, 19.08], [-17.29, 5.87, 19.09], [-11.49, 1.43, 19.56], [-13.04, 3.44, 19.79], [-15.15, 7.5, 19.97], [-17.38, 4.6, 20.35], [-15.8, 3.84, 20.36], [-15.47, 1.02, 21.53], [-13.89, 0.27, 21.54], [-12.39, 5.07, 21.92], [-12.7, 1.43, 22.1], [-14.25, 3.44, 22.34], [-15.76, 6.71, 22.82], [-16.66, 1.2, 22.8], [-17.36, 5.99, 23.25], [-13.01, 7.3, 23.65], [-16.14, 2.53, 23.79], [-14.61, 6.66, 24.19], [-14.23, 5.0, 24.55], [-17.02, 5.21, 24.78], [-16.65, 3.54, 25.08], [-15.22, 7.67, 25.46], [-12.69, 2.91, 25.8], [-13.9, 4.25, 26.09], [-12.84, 1.26, 26.45], [-15.47, 3.43, 26.42], [-17.26, 6.85, 26.65], [-16.86, 1.11, 27.22], [-13.37, 5.14, 27.53], [-15.67, 2.29, 27.82], [-14.02, 1.43, 27.78], [-1.71, 1.87, 41.14], [-15.25, 0.58, 40.97], [-15.69, 2.51, 38.31], [-3.06, 7.65, 38.42], [-1.7, 1.87, 35.54], [-15.23, 0.59, 35.54], [-15.8, 2.48, 32.91], [-3.17, 7.54, 32.53], [-1.86, 1.66, 29.69], [-15.28, 0.54, 30.27], [-13.08, 3.15, 41.14], [-10.01, 1.87, 40.97], [-10.46, 3.79, 38.31], [-12.62, 1.23, 38.42], [-13.07, 3.16, 35.54], [-10.0, 1.87, 35.54], [-10.61, 3.83, 32.97], [-12.76, 1.22, 32.29], [-13.02, 3.37, 29.34], [-10.2, 1.9, 30.48], [-2.61, 5.72, 41.14], [-16.15, 4.44, 40.97], [-16.59, 6.36, 38.31], [-2.16, 3.79, 38.42], [-2.6, 5.72, 35.54], [-16.13, 4.44, 35.54], [-16.68, 6.26, 32.73], [-2.31, 3.72, 32.5], [-2.78, 5.47, 29.51], [-16.19, 4.26, 30.05], [-13.98, 7.0, 41.14], [-10.91, 5.72, 40.97], [-11.36, 7.65, 38.31], [-13.52, 5.08, 38.42], [-13.97, 7.01, 35.54], [-10.9, 5.72, 35.54], [-11.53, 7.63, 32.95], [-13.63, 5.06, 32.28], [-14.03, 7.02, 29.19], [-11.0, 5.91, 30.35], [-6.95, 0.58, 41.14], [-5.68, 7.0, 40.97], [-4.32, 1.23, 38.31], [-8.29, 6.36, 38.42], [-6.93, 0.59, 35.54], [-5.67, 7.01, 35.54], [-4.45, 1.18, 32.93], [-8.45, 6.36, 32.47], [-7.05, 0.72, 29.55], [-5.8, 6.79, 30.39], [-7.85, 4.44, 41.14], [-4.78, 3.15, 40.97], [-5.22, 5.08, 38.31], [-7.39, 2.51, 38.42], [-7.83, 4.44, 35.54], [-4.76, 3.16, 35.54], [-5.37, 5.03, 32.98], [-7.57, 2.5, 32.47], [-8.09, 4.51, 29.46], [-5.02, 3.22, 30.38]], "relaxed_positions_A": [[-8.05, 6.04, 6.86], [-12.15, 5.31, 7.31], [-8.66, 1.97, 7.38], [-10.88, 6.39, 7.51], [-10.61, 0.81, 7.63], [-6.56, 3.84, 8.19], [-9.27, 6.12, 8.13], [-8.21, 3.03, 8.61], [-9.34, 4.46, 8.87], [-8.64, 7.38, 9.14], [-10.88, 3.79, 9.54], [-10.54, 2.11, 9.81], [-7.76, 2.39, 10.19], [-7.4, 0.7, 10.42], [-11.42, 4.8, 10.81], [-8.98, 0.02, 10.97], [-10.17, 1.31, 11.31], [-10.88, 6.13, 11.77], [-6.22, 0.6, 11.78], [-7.75, 3.87, 12.25], [-9.3, 5.87, 12.48], [-9.62, 2.23, 12.66], [-8.11, 7.03, 13.04], [-12.07, 6.28, 13.05], [-11.74, 3.46, 14.22], [-10.16, 2.7, 14.23], [-8.65, 7.5, 14.62], [-8.97, 3.87, 14.79], [-10.52, 5.87, 15.03], [-10.25, 1.43, 15.49], [-7.39, 3.62, 15.5], [-6.31, 0.72, 15.97], [-7.49, 2.02, 16.31], [-6.85, 4.96, 16.45], [-9.08, 1.35, 16.84], [-10.52, 7.37, 17.11], [-7.75, 7.64, 17.48], [-7.4, 5.96, 17.74], [-9.62, 2.34, 18.14], [-8.98, 5.28, 18.27], [-10.16, 6.58, 18.62], [-9.08, 3.68, 19.08], [-11.75, 5.87, 19.09], [-5.95, 1.43, 19.56], [-7.5, 3.44, 19.79], [-9.62, 7.5, 19.97], [-11.84, 4.6, 20.35], [-10.27, 3.84, 20.36], [-9.93, 1.02, 21.53], [-8.36, 0.27, 21.54], [-6.85, 5.07, 21.92], [-7.17, 1.43, 22.1], [-8.72, 3.44, 22.34], [-10.25, 6.69, 22.79], [-11.13, 1.18, 22.81], [-11.84, 5.98, 23.29], [-7.46, 7.28, 23.6], [-10.63, 2.55, 23.73], [-9.04, 6.58, 24.11], [-8.7, 4.9, 24.41], [-11.44, 5.19, 24.79], [-11.11, 3.5, 25.07], [-9.54, 7.57, 25.41], [-7.17, 2.82, 25.57], [-8.35, 4.13, 25.94], [-7.27, 1.23, 26.36], [-9.9, 3.29, 26.36], [-11.35, 6.59, 26.82], [-11.26, 0.79, 27.11], [-7.82, 5.09, 27.27], [-10.1, 2.06, 27.72], [-8.52, 1.21, 27.59], [-2.52, 6.04, 6.86], [-6.61, 5.31, 7.31], [-3.12, 1.97, 7.38], [-5.34, 6.39, 7.51], [-5.08, 0.81, 7.63], [-1.03, 3.84, 8.19], [-3.74, 6.12, 8.13], [-2.67, 3.03, 8.61], [-3.8, 4.46, 8.87], [-3.11, 7.38, 9.14], [-5.35, 3.79, 9.54], [-5.01, 2.11, 9.81], [-2.23, 2.39, 10.19], [-1.86, 0.7, 10.42], [-5.89, 4.8, 10.81], [-3.45, 0.02, 10.97], [-4.63, 1.31, 11.31], [-5.34, 6.13, 11.77], [-0.69, 0.6, 11.78], [-2.22, 3.87, 12.25], [-3.77, 5.87, 12.48], [-4.09, 2.23, 12.66], [-2.58, 7.03, 13.04], [-6.54, 6.28, 13.05], [-6.2, 3.46, 14.22], [-4.63, 2.7, 14.23], [-3.12, 7.5, 14.62], [-3.43, 3.87, 14.79], [-4.99, 5.87, 15.03], [-4.72, 1.43, 15.49], [-1.86, 3.62, 15.5], [-0.78, 0.72, 15.97], [-1.95, 2.02, 16.31], [-1.32, 4.96, 16.45], [-3.54, 1.35, 16.84], [-4.99, 7.37, 17.11], [-2.22, 7.64, 17.48], [-1.86, 5.96, 17.74], [-4.08, 2.34, 18.14], [-3.45, 5.28, 18.27], [-4.63, 6.58, 18.62], [-3.54, 3.68, 19.08], [-6.22, 5.87, 19.09], [-0.42, 1.43, 19.56], [-1.97, 3.44, 19.79], [-4.09, 7.5, 19.97], [-6.31, 4.6, 20.35], [-4.74, 3.84, 20.36], [-4.4, 1.02, 21.53], [-2.83, 0.27, 21.54], [-1.32, 5.07, 21.92], [-1.63, 1.43, 22.1], [-3.18, 3.44, 22.34], [-4.69, 6.7, 22.8], [-5.59, 1.19, 22.81], [-6.28, 5.98, 23.26], [-1.92, 7.31, 23.64], [-5.06, 2.54, 23.73], [-3.52, 6.63, 24.15], [-3.16, 4.95, 24.41], [-5.92, 5.21, 24.78], [-5.58, 3.52, 25.04], [-4.03, 7.66, 25.44], [-1.64, 2.93, 25.66], [-2.86, 4.23, 25.98], [-1.77, 1.31, 26.41], [-4.41, 3.4, 26.36], [-6.04, 6.74, 26.8], [-5.77, 1.02, 27.25], [-2.45, 5.33, 27.25], [-4.58, 2.28, 27.8], [-3.04, 1.38, 27.62], [-13.59, 6.04, 6.86], [-17.68, 5.31, 7.31], [-14.19, 1.97, 7.38], [-16.41, 6.39, 7.51], [-16.15, 0.81, 7.63], [-12.1, 3.84, 8.19], [-14.8, 6.12, 8.13], [-13.74, 3.03, 8.61], [-14.87, 4.46, 8.87], [-14.18, 7.38, 9.14], [-16.41, 3.79, 9.54], [-16.08, 2.11, 9.81], [-13.3, 2.39, 10.19], [-12.93, 0.7, 10.42], [-16.96, 4.8, 10.81], [-14.52, 0.02, 10.97], [-15.7, 1.31, 11.31], [-16.41, 6.13, 11.77], [-11.75, 0.6, 11.78], [-13.29, 3.87, 12.25], [-14.84, 5.87, 12.48], [-15.15, 2.23, 12.66], [-13.65, 7.03, 13.04], [-17.61, 6.28, 13.05], [-17.27, 3.46, 14.22], [-15.7, 2.7, 14.23], [-14.19, 7.5, 14.62], [-14.5, 3.87, 14.79], [-16.05, 5.87, 15.03], [-15.79, 1.43, 15.49], [-12.93, 3.62, 15.5], [-11.84, 0.72, 15.97], [-13.02, 2.02, 16.31], [-12.39, 4.96, 16.45], [-14.61, 1.35, 16.84], [-16.05, 7.37, 17.11], [-13.29, 7.64, 17.48], [-12.93, 5.96, 17.74], [-15.15, 2.34, 18.14], [-14.52, 5.28, 18.27], [-15.7, 6.58, 18.62], [-14.61, 3.68, 19.08], [-17.29, 5.87, 19.09], [-11.49, 1.43, 19.56], [-13.04, 3.44, 19.79], [-15.15, 7.5, 19.97], [-17.38, 4.6, 20.35], [-15.8, 3.84, 20.36], [-15.47, 1.02, 21.53], [-13.89, 0.27, 21.54], [-12.39, 5.07, 21.92], [-12.7, 1.43, 22.1], [-14.25, 3.44, 22.34], [-15.76, 6.7, 22.8], [-16.66, 1.2, 22.81], [-17.36, 5.99, 23.26], [-13.02, 7.3, 23.64], [-16.15, 2.56, 23.75], [-14.62, 6.64, 24.19], [-14.19, 4.99, 24.51], [-16.97, 5.23, 24.78], [-16.64, 3.55, 25.08], [-15.23, 7.67, 25.45], [-12.67, 2.9, 25.76], [-13.87, 4.25, 26.07], [-12.84, 1.26, 26.45], [-15.43, 3.42, 26.38], [-17.28, 6.87, 26.66], [-16.85, 1.16, 27.28], [-13.36, 5.15, 27.49], [-15.62, 2.34, 27.82], [-14.02, 1.45, 27.77], [-1.85, 1.89, 41.17], [-15.38, 0.61, 41.0], [-15.82, 2.53, 38.34], [-3.19, 7.67, 38.45], [-1.83, 1.9, 35.57], [-15.37, 0.61, 35.57], [-15.78, 2.53, 32.9], [-3.16, 7.6, 32.56], [-1.87, 1.71, 29.7], [-15.23, 0.53, 30.3], [-13.22, 3.18, 41.17], [-10.15, 1.89, 41.0], [-10.59, 3.82, 38.34], [-12.76, 1.25, 38.45], [-13.2, 3.18, 35.57], [-10.13, 1.9, 35.57], [-10.6, 3.88, 33.02], [-12.74, 1.29, 32.29], [-13.0, 3.4, 29.42], [-10.2, 2.0, 30.47], [-2.75, 5.74, 41.17], [-16.28, 4.46, 41.0], [-16.73, 6.38, 38.34], [-2.29, 3.82, 38.45], [-2.73, 5.75, 35.57], [-16.27, 4.46, 35.57], [-16.66, 6.32, 32.77], [-2.29, 3.78, 32.52], [-2.75, 5.48, 29.52], [-16.19, 4.33, 30.07], [-14.12, 7.03, 41.17], [-11.05, 5.74, 41.0], [-11.49, 7.67, 38.34], [-13.66, 5.1, 38.45], [-14.1, 7.03, 35.57], [-11.03, 5.75, 35.57], [-11.53, 7.7, 32.95], [-13.61, 5.1, 32.3], [-13.98, 7.02, 29.21], [-10.97, 5.91, 30.4], [-7.08, 0.61, 41.17], [-5.82, 7.03, 41.0], [-4.46, 1.25, 38.34], [-8.43, 6.38, 38.45], [-7.07, 0.61, 35.57], [-5.8, 7.03, 35.57], [-4.43, 1.25, 32.95], [-8.44, 6.42, 32.51], [-7.06, 0.76, 29.58], [-5.77, 6.87, 30.42], [-7.98, 4.46, 41.17], [-4.91, 3.17, 41.0], [-5.36, 5.1, 38.34], [-7.53, 2.53, 38.45], [-7.97, 4.46, 35.57], [-4.9, 3.18, 35.57], [-5.36, 5.09, 33.01], [-7.55, 2.58, 32.48], [-8.07, 4.57, 29.49], [-5.01, 3.26, 30.37]], "largest_force_eV_per_A": 0.073}, "run_times": ["structure search with the learned potential PET-MAD and D3 (276 atoms): 787 s on 16 vCPUs (AMD EPYC).", "r²SCAN+rVV10 potentials and edges of a bulk crystal in our DFT code (24 atoms): 6 s on 16 vCPUs (AMD EPYC).", "HSE06 band edges of a bulk crystal in our DFT code (24 atoms): 15 s on 16 vCPUs (AMD EPYC).", "r²SCAN+rVV10 relaxation of a slab in our DFT code, 3 runs (60 to 276 atoms): 88 to 2,899 s each on 16 vCPUs (AMD EPYC, Intel Xeon).", "r²SCAN+rVV10 single point of a slab in our DFT code, 3 runs (60 to 276 atoms): 39 to 428 s each on 16 vCPUs (AMD EPYC)."]}